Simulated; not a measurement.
{"title": "Diffusion of Sb through Ta₂C, as an interstitial", "series": ["Guests in Ta₂C, between the sites", "Sb in conducting carbides, between the sites"], "method": "Plane-wave PAW DFT in our DFT code, in a neutral periodic cell of the ideal crystal, of fixed size, at 0 K, with no zero-point energy or spin–orbit coupling. The learned potential PET-OMat-S 1.0 proposed starting structures, and gives none of the values. r²SCAN relaxed them with quicker settings: a 2×2×2 k-mesh, a smearing of 0.2 eV, coarser grids, larger cores for a host's late metals, and plane waves that fade out around 390 eV. r²SCAN's energies are single points at those structures, on a 6×6×6 mesh (interpolated from a coarser one) with that cutoff at 390 eV and a search for lower electronic and magnetic states, and are extrapolated from a smearing of 0.1 eV to none. PBEsol, RPBE and optB86b-vdW gave single points on the coarse mesh, with spin only where r²SCAN has moments and with those structures stretched to each one's own lattice, and take r²SCAN's correction for the mesh. Tantalum has 13 valence electrons.", "search": "The potential found 21 forms and tried 118 paths between them. r²SCAN then made 32 relaxations, screened the saddles that could matter by single points, and made 31 climbing-image elastic bands, from bent starts. No saddle's vibrations were calculated. The search lets the guest push out a host atom that stays near, but adds no other defect to the ideal crystal. This is diffusion through the perfect lattice, while in a real film grain boundaries are often much faster.", "definitions": "The migration barrier is the highest saddle of the lowest path found on which the guest can travel without end, over the defect's lowest form. The highest saddle over the guest's own element is the solution energy plus the barrier. The guest comes from rhombohedral Sb. The host's formation energy takes its carbon from diamond. A relaxation volume is by how much the defect would swell the crystal at a fixed shape (which the bulk modulus also assumes), and directions are on the conventional cell's three axes.", "known_errors": "Interstitials' barriers in compounds haven't been checked against measurements. In tests, a final mesh 1.6 times as dense moved 9 barriers by 0.01 eV on average (0.4% of their size, and 0.03 eV at most), and 21 vacancies' formation energies by 0.03 eV on average (1.4% of their size, and 0.13 eV at most). Cells of twice the size moved 14 barriers by 0.09 eV on average (3.0% of their size, and 0.39 eV at most), and 12 vacancies' formation energies by 0.07 eV on average (2.3% of their size, and 0.29 eV at most). VASP in our DFT code's place moved 7 barriers by 0.01 eV on average (0.3% of their size, and 0.02 eV at most), and 4 vacancies' formation energies by 0.01 eV on average (0.3% of their size, and 0.02 eV at most). The search can miss a lower path or form. Of 53 routes that a test searched again, twice as hard and with other potentials, 4 ended with a saddle or a resting form over 0.1 eV lower, and 2 with one that much higher, by up to 23% of the barrier. ", "host": {"name": "Ta₂C", "structure": "anti-CdI₂ type", "space_group": "P-3m1 (164)", "r²SCAN lattice constants, Å": [3.11, 3.11, 4.942], "r²SCAN bulk modulus, GPa": 270, "supercell": "108 sites, at least 11.85 Å from their images", "formation energy, eV per atom": {"r²SCAN": -0.73, "PBEsol": -0.67, "RPBE": -0.66, "optB86b-vdW": -0.66}, "r²SCAN mean Bader charges, e": {"Ta": 1.0, "C": -2.01}, "r²SCAN chemical potentials, in eV from the pure elements'": {"Ta-rich": {"Ta": 0.0, "C": -2.19}, "C-rich": {"Ta": -1.1, "C": 0.0}}}, "values": {"migration barrier, eV": {"r²SCAN": 3.26, "PBEsol": 3.28, "RPBE": 3.1, "optB86b-vdW": 3.22}, "solution energy, eV": {"r²SCAN": 8.8, "PBEsol": 8.0, "RPBE": 8.37, "optB86b-vdW": 8.1}, "highest saddle over the guest's own element, eV": {"r²SCAN": 12.06, "PBEsol": 11.28, "RPBE": 11.47, "optB86b-vdW": 11.32}, "directions": "That barrier is for travel within the (0 0 1) plane or any equivalent.", "migration barrier in all three dimensions (an upper bound), eV": {"r²SCAN": 4.05, "PBEsol": 4.18, "RPBE": 3.77, "optB86b-vdW": 4.05}, "with the guest never resting on a host atom's site": {"lowest such form over the lowest of all, eV": {"r²SCAN": 1.19, "PBEsol": 1.1, "RPBE": 1.13, "optB86b-vdW": 1.1}, "migration barrier from that form, eV": {"r²SCAN": 2.17, "PBEsol": 2.18, "RPBE": 2.0, "optB86b-vdW": 2.12}}, "agreement": "r²SCAN, PBEsol, RPBE and optB86b-vdW put the migration barrier from 3.10 to 3.28 eV, a spread of 6% of r²SCAN's value."}, "rates": {"about": "Each is log₁₀ of a rate in s⁻¹, as ν exp(−E/kT) with that functional's energy. ν is 6.7 THz, the frequency in a sine-shaped well of the limiting hop's r²SCAN height, length and mass. That leaves out the entropy and the number of equivalent hops, which can add two or more decades, and an error of 0.1 eV is 0.75 decades at 400 °C.", "one interstitial's passages over the highest saddle": {"100 °C": {"r²SCAN": -31.2, "PBEsol": -31.4, "RPBE": -29.1, "optB86b-vdW": -30.6}, "400 °C": {"r²SCAN": -11.6, "PBEsol": -11.7, "RPBE": -10.4, "optB86b-vdW": -11.2}, "800 °C": {"r²SCAN": -2.5, "PBEsol": -2.6, "RPBE": -1.7, "optB86b-vdW": -2.3}}}, "the lowest form, in r²SCAN": {"form": "The guest is on a site of C, 0.24 Å from its centre. Empty or shared site: C (2.9 Å from the guest). An atom of C (3.7 Å from the guest) lies off the sites, 2.09 Å from an atom of Ta. An atom of C (3.7 Å from the guest) lies off the sites, 2.09 Å from an atom of Ta.", "guest's nearest atoms' distances, Å": {"Ta": [2.49, 2.49, 2.52, 2.53, 2.58, 2.58], "C": [3.12, 3.12]}, "guest's Bader charge, e": -0.98, "guest's Bader volume, Å³": 20.6, "guest's moment, μB": 0.0, "relaxation volume, Å³": 26.7, "atoms around the guest (x y z from it, Å)": "Ta 1.85 0.61 -1.55; Ta -0.40 1.91 1.55; Ta 1.68 -1.27 1.40; Ta -1.94 0.81 -1.40; Ta -1.84 -1.19 1.36; Ta -0.11 -2.19 -1.36; C -1.79 2.55 -0.03; C 3.10 -0.28 0.02; C -3.29 -0.21 0.01; C 1.46 -2.95 -0.01; C -1.68 -2.91 0.00"}, "the highest saddle, in r²SCAN": {"on a hop in which": "an atom of C moves 3.16 Å and the guest moves 1.33 Å", "guest's nearest atoms' distances, Å": {"Ta": [2.5, 2.51, 2.51, 2.51, 2.52, 2.52], "C": [3.11, 3.12, 3.12, 3.14, 3.19, 3.2]}, "guest's Bader charge, e": -0.81, "guest's Bader volume, Å³": 19.3, "guest's moment, μB": 0.0, "relaxation volume, Å³": 31.2, "atoms around the guest (x y z from it, Å)": "Ta -1.81 1.05 -1.36; Ta 1.72 -0.98 1.54; Ta 0.09 -2.05 -1.45; Ta 1.80 1.04 -1.42; Ta -1.81 -0.96 1.45; Ta -0.06 2.06 1.45; C 3.11 0.05 0.13; C 1.53 -2.72 0.15; C -1.62 -2.67 0.04; C 1.51 2.75 0.03; C -3.19 0.04 0.05; C -1.63 2.75 0.06"}, "path": {"about": "Energies here are r²SCAN's with the quicker settings, over form A, which is the lowest with the final ones. These hops can be repeated without end, and each round advances the guest by 3.11 Å along [1 1 0] on average.", "forms": {"A": {"energy, eV": 0.0, "form": "The guest is on a site of C, 0.24 Å from its centre. Empty or shared site: C (2.9 Å from the guest). An atom of C (3.7 Å from the guest) lies off the sites, 2.09 Å from an atom of Ta. An atom of C (3.7 Å from the guest) lies off the sites, 2.09 Å from an atom of Ta."}, "B": {"energy, eV": 0.42, "form": "The guest is on a site of C, 0.28 Å from its centre. An atom of C (2.7 Å from the guest) lies off the sites, 2.2 Å from an atom of Ta."}, "C": {"energy, eV": 0.18, "form": "The guest lies off the sites, 1.29 Å from the nearest. Empty or shared site: C (1.3 Å from the guest). An atom of C (3.6 Å from the guest) lies off the sites, 2.15 Å from an atom of Ta."}, "D": {"energy, eV": 0.13, "form": "The guest is on a site of C, 0.06 Å from its centre. An atom of C (4.0 Å from the guest) lies off the sites, 2.11 Å from an atom of Ta."}, "E": {"energy, eV": 2.65, "form": "The guest is on a site of C, 0.27 Å from its centre. Empty or shared site: C (2.8 Å from the guest). An atom of C (2.2 Å from the guest) lies off the sites, 2.02 Å from an atom of Ta. An atom of C (3.7 Å from the guest) lies off the sites, 2.1 Å from an atom of Ta."}, "F": {"energy, eV": 1.35, "form": "The guest is on a site of C, 0.59 Å from its centre. Empty or shared sites: Ta (1.7 Å from the guest), C (2.7 Å from the guest). An atom of Ta (2.4 Å from the guest) lies off the sites, 2.1 Å from an atom of C. An atom of C (2.9 Å from the guest) lies off the sites, 2.19 Å from an atom of Ta. An atom of C (3.3 Å from the guest) lies off the sites, 2.1 Å from an atom of Ta."}}, "hops": [{"from": "B", "to": "C", "in which": "the guest moves 1.0 Å", "top, eV": 0.47}, {"from": "C", "to": "D", "in which": "an atom of C moves 3.16 Å and the guest moves 1.33 Å", "top, eV": 3.27}, {"from": "D", "to": "A", "in which": "an atom of C moves 2.25 Å", "top, eV": 3.16}, {"from": "A", "to": "E", "in which": "an atom of C moves 1.95 Å", "top, eV": 2.95}, {"from": "E", "to": "F", "in which": "an atom of C moves 1.72 Å", "top, eV": 2.88}, {"from": "F", "to": "F", "in which": "the guest moves 2.45 Å", "top, eV": 2.39}, {"from": "F", "to": "E", "in which": "an atom of C moves 1.72 Å", "top, eV": 2.88}, {"from": "E", "to": "A", "in which": "an atom of C moves 1.95 Å", "top, eV": 2.95}, {"from": "A", "to": "D", "in which": "an atom of C moves 2.25 Å", "top, eV": 3.16}, {"from": "D", "to": "C", "in which": "an atom of C moves 3.16 Å and the guest moves 1.33 Å", "top, eV": 3.27}, {"from": "C", "to": "B", "in which": "the guest moves 1.0 Å", "top, eV": 0.47}]}, "run_times": ["r²SCAN relaxation of the perfect supercell, in our DFT code (108 atoms): 64 s on 16 vCPUs (AMD EPYC).", "r²SCAN single points at the full cutoff, on the fine mesh with a search for lower electronic states, and on the coarse mesh, in our DFT code (108 atoms): 641 s on 16 vCPUs (AMD EPYC).", "single points in PBEsol, RPBE, optB86b-vdW, in our DFT code (108 atoms): 114 s on 8 vCPUs (AMD EPYC).", "relaxations of a reference crystal or molecule in each functional, in our DFT code, 8 runs (1 to 8 atoms): 4 to 56 s each on 8 vCPUs (AMD EPYC).", "a search for forms and paths with the learned potential PET-OMat-S 1.0, which only proposes structures (109 atoms): 3,330 s on 8 vCPUs (AMD EPYC).", "a stretch of the search for the lowest path, which is many r²SCAN relaxations and elastic bands, in our DFT code (109 atoms): 543 s on one H100.", "r²SCAN single points at the full cutoff, on the fine mesh with a search for lower electronic states, and on the coarse mesh, in our DFT code, 6 runs (109 atoms): 26 to 38 s each on one H100.", "single points in PBEsol, RPBE, optB86b-vdW, in our DFT code (109 atoms): 44 s on one H100."]}